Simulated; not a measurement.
{"material": "Fm-3m HfO₂(110) on Fddd Sc₂S₃(001)", "family": "junctions of semiconductors and insulators", "design": {"substrate": "Sc2S3", "film": "HfO2 Fm-3m", "fit": 1}, "method": "One abrupt interface between two stoichiometric slabs in vacuum, at 0 K, with the film strained to the substrate. Indices are on the axes of each space group's standard setting. Each crystal was relaxed beforehand in r²SCAN+rVV10 in VASP. The learned potential PET-MAD ranked its faces and endings, and with D3 chose the arrangement, and but for magnetic metals and some other magnets set the film's thinning and inner displacements and each slab's far face, which DFT holds as they are. r²SCAN+rVV10 in our DFT code (PAW, 480 eV, dipole correction) relaxed up to 6 Å on each side of the interface, and the same atoms of each slab alone, for up to three pairs of endings. The values are those of the pair with the highest work of separation less the cost of its two cuts, which is the potential's less what the bare slabs gain in DFT. Band edges are those of the unstrained bulk crystals in HSE06, plus any spin–orbit shift from r²SCAN in VASP, lined up by the atoms' potentials in each slab's middle, and followed to the interface along any field there.", "check_against_measurements": {"summary": "The valence offsets were compared with published measurements on 103 pairs, whatever face was measured, and the conduction offsets on 40, many of them derived from measured gaps. They were 0.91 and 0.93 eV off (root mean square). Half of the valence offsets were within 0.38 eV, but 19 missed by over 1 eV, and the worst by 3.9 eV. Sorted afterwards, those with a face that is said to be made neutral by a partly filled plane, or with a warning of a field, did no better than predicting no change, and those with a gap of over 6 eV were about 1.2 eV off. The work and the dipole are unchecked. About a fifth of the library was added after this comparison: most of its magnets, ordered alloys and semimetals, every crystal of over 24 atoms, and those with Pr, Nd or a noble gas.", "properties": {"valence offset": {"bar": "missed, with a mean error in a change of 0.92 eV, against a bar of 0.35 and 1.76 for predicting no change", "least_change_taken_as_resolved": "0.95 eV"}, "conduction offset": {"bar": "missed, with a mean error in a change of 0.70 eV, against a bar of 0.35 and 1.42 for predicting no change", "least_change_taken_as_resolved": "0.95 eV"}}}, "known_limit": "Our DFT code often warns that a k-mesh, which is shifted off Γ, lacks the crystal's symmetry. For 107 bulk crystals with that warning, the HSE06 gaps were within 0.1 eV of VASP's. Its effect on the slabs is untested.", "warnings": ["Nothing tests how far the two crystals would react in time, or whether this interface could be grown. Other faces, endings or oxygen contents can give very different values."], "substrate": {"formula": "Sc2S3", "space_group": "Fddd", "lattice_lengths_A": [7.385, 10.382, 22.053], "face": "(001)", "cells_in_the_ending": 1, "outer_planes_before_relaxing": "ScS₂, Sc₂S₂ at 1.8 Å", "on_the_relaxed_bare_face": "each element's outermost atom lies at a depth of 0.0 Å for S and 0.3 Å for Sc", "hse06_gap_eV": 1.93, "r2scan_rvv10_gap_without_spin_orbit_coupling_eV": 1.31, "spin_orbit_coupling_included": false, "bare_ionisation_energy_eV": 6.01, "bare_electron_affinity_eV": 4.08}, "film": {"formula": "HfO2", "space_group": "Fm-3m", "lattice_lengths_A": [5.038, 5.038, 5.038], "face": "(110)", "cells_in_the_ending": 1, "outer_planes_before_relaxing": "HfO₂, HfO₂ at 1.8 Å", "on_the_relaxed_bare_face": "each element's outermost atom lies at a depth of 0.0 Å for O and 0.3 Å for Hf", "note": "The lattice lengths are the unstrained crystal's, and the bare levels the strained film's.", "hse06_gap_eV": 5.43, "r2scan_rvv10_gap_without_spin_orbit_coupling_eV": 4.29, "spin_orbit_coupling_included": true, "bare_ionisation_energy_eV": 6.7, "bare_electron_affinity_eV": 1.27}, "fit": "2 cells of HfO₂(110) on 1 of Sc₂S₃(001), with [1-12] along [110], in 38.3 Å² and 106 atoms; the film is strained by +3.7% and +3.0% in the plane and −2.8% along its normal", "values": {"valence_offset_eV": -1.38, "conduction_offset_eV": 2.12, "work_of_separation_J_per_m2": 1.66, "shortest_distance_across_A": 1.94, "interface_dipole_eV": -0.69, "alignment": "straddling (type I), with the lower conduction edge in Sc₂S₃ and the higher valence edge in Sc₂S₃"}, "standard_errors": {}, "definitions": {"valence_offset_eV": "The film's valence edge less the substrate's.", "conduction_offset_eV": "The film's conduction edge less the substrate's.", "work_of_separation_J_per_m2": "The energy to part the interface into two relaxed slabs, with the film still strained.", "shortest_distance_across_A": "The shortest distance between an atom of the substrate and one of the film.", "interface_dipole_eV": "How far joining raises the film's levels against the substrate's, from where a common vacuum level puts them."}, "search": ["the learned potential PET-MAD, with D3's dispersion, relaxed 32 placings, and has a work of separation of 1.76 J/m² for this one", "Sc₂S₃ ends, before relaxing and in one cell of its face, in ScS₂, Sc₂S₂ at 1.8 Å", "HfO₂ ends, before relaxing and in one cell of its face, in HfO₂, HfO₂ at 1.8 Å"], "other_endings": [], "bonding": "shortest distance across 1.94 Å (O–Sc, the film's atom first); contacts within 1.17 times their covalent radii and 0.7 Å of both atoms' shortest: O–Sc 2.6 per nm² at 1.94 Å, Hf–S 5.2 per nm² at 2.55–2.64 Å", "structure": {"cell_A": [[6.371, 0.0, 0.0], [2.09, 6.018, 0.0], [0.0, 0.0, 53.76]], "symbols": "Sc S S Sc S S Sc S S Sc Sc S S Sc S S Sc S S Sc Sc S S Sc S S Sc S S Sc Sc S S Sc S S Sc S S Sc Hf O O Hf O O Hf O O Hf O O Hf O O Hf O O Hf O O Hf O O Hf O O Hf O O Hf O O Hf O O Hf O O Hf O O Hf O O Hf O O Hf O O Hf O O Hf O O Hf O O Hf O O Hf O O", "substrate_atoms": 40, "positions_from_the_learned_potential_A": [[4.23, 3.01, 7.13], [6.2, 4.43, 6.87], [2.26, 1.59, 6.87], [7.41, 3.01, 8.61], [5.28, 1.5, 8.74], [3.17, 4.52, 8.74], [3.18, 0.0, 8.64], [2.13, 1.57, 10.47], [6.33, 4.45, 10.47], [4.23, 3.01, 10.59], [7.42, 3.01, 12.35], [3.16, 4.45, 12.41], [5.3, 1.57, 12.41], [6.37, 0.0, 14.14], [6.38, 4.47, 14.19], [2.08, 1.55, 14.19], [4.23, 3.01, 14.25], [5.36, 1.48, 15.98], [3.1, 4.54, 15.98], [7.42, 3.01, 16.04], [6.37, 0.0, 17.86], [2.05, 1.53, 17.92], [6.41, 4.49, 17.92], [3.19, 0.0, 19.65], [3.13, 4.56, 19.71], [5.33, 1.46, 19.71], [1.04, 3.01, 19.76], [6.34, 4.58, 21.49], [2.12, 1.44, 21.49], [6.37, 0.0, 21.55], [5.27, 6.02, 23.39], [5.29, 1.45, 23.39], [3.17, 4.58, 23.41], [4.22, 2.99, 25.15], [2.18, 1.44, 25.26], [6.33, 4.53, 25.22], [0.02, 0.03, 25.21], [3.2, 4.52, 26.93], [5.28, 1.54, 26.89], [5.4, 5.92, 27.12], [4.57, 0.97, 46.57], [0.35, 0.23, 46.85], [2.61, 1.84, 46.89], [1.44, 1.01, 45.36], [1.28, 3.16, 45.13], [3.46, 4.7, 45.04], [2.85, 4.29, 43.09], [1.01, 0.69, 43.32], [3.16, 2.24, 43.12], [1.78, 1.25, 41.48], [3.9, 0.49, 41.48], [6.04, 2.02, 41.48], [2.83, 4.26, 39.75], [0.71, 0.49, 39.75], [2.86, 2.02, 39.75], [1.78, 1.25, 38.02], [3.9, 0.49, 38.02], [3.9, 5.03, 38.02], [2.83, 4.26, 36.29], [0.71, 0.49, 36.28], [2.86, 2.02, 36.28], [1.78, 1.25, 34.55], [3.9, 0.49, 34.55], [3.9, 5.03, 34.55], [2.76, 4.21, 32.84], [0.51, 0.29, 32.86], [2.51, 1.98, 32.69], [1.77, 1.15, 30.91], [4.09, 0.53, 31.15], [4.07, 5.09, 31.08], [3.09, 4.13, 29.45], [0.45, 0.21, 29.44], [2.74, 2.03, 29.36], [2.43, 3.98, 46.57], [4.58, 3.24, 46.85], [6.84, 4.85, 46.89], [5.67, 4.02, 45.36], [3.42, 0.15, 45.13], [5.6, 1.69, 45.04], [4.99, 1.28, 43.09], [5.24, 3.7, 43.32], [7.39, 5.25, 43.12], [6.01, 4.26, 41.48], [1.76, 3.5, 41.48], [3.9, 5.03, 41.48], [4.97, 1.25, 39.75], [4.94, 3.5, 39.75], [7.09, 5.03, 39.75], [6.01, 4.26, 38.02], [1.76, 3.5, 38.02], [6.04, 2.02, 38.02], [4.97, 1.25, 36.29], [4.94, 3.5, 36.28], [7.09, 5.03, 36.28], [6.01, 4.26, 34.55], [1.76, 3.5, 34.55], [6.04, 2.02, 34.55], [5.04, 1.2, 32.86], [4.75, 3.33, 32.74], [6.9, 4.84, 32.84], [5.99, 4.22, 31.05], [1.73, 3.93, 30.9], [6.28, 2.07, 31.15], [5.05, 1.23, 29.5], [4.93, 3.31, 29.48], [6.17, 5.52, 28.84]], "relaxed_positions_A": [[4.23, 3.01, 7.13], [6.2, 4.43, 6.87], [2.26, 1.59, 6.87], [7.41, 3.01, 8.61], [5.28, 1.5, 8.74], [3.17, 4.52, 8.74], [3.18, 0.0, 8.64], [2.13, 1.57, 10.47], [6.33, 4.45, 10.47], [4.23, 3.01, 10.59], [7.42, 3.01, 12.35], [3.16, 4.45, 12.41], [5.3, 1.57, 12.41], [6.37, 0.0, 14.14], [6.38, 4.47, 14.19], [2.08, 1.55, 14.19], [4.23, 3.01, 14.25], [5.36, 1.48, 15.98], [3.1, 4.54, 15.98], [7.42, 3.01, 16.04], [6.37, 0.0, 17.86], [2.05, 1.53, 17.92], [6.41, 4.49, 17.92], [3.19, 0.0, 19.65], [3.13, 4.56, 19.71], [5.33, 1.46, 19.71], [1.04, 3.01, 19.76], [6.34, 4.58, 21.49], [2.12, 1.44, 21.49], [6.37, 0.0, 21.55], [5.28, 6.01, 23.38], [5.29, 1.45, 23.4], [3.17, 4.58, 23.42], [4.22, 2.98, 25.15], [2.19, 1.43, 25.27], [6.34, 4.53, 25.21], [0.03, 0.03, 25.22], [3.21, 4.52, 26.94], [5.28, 1.54, 26.92], [5.42, 5.89, 27.13], [4.55, 0.98, 46.57], [0.33, 0.24, 46.86], [2.59, 1.86, 46.9], [1.42, 1.02, 45.37], [1.25, 3.17, 45.14], [3.43, 4.72, 45.05], [2.83, 4.31, 43.1], [0.99, 0.71, 43.32], [3.14, 2.25, 43.13], [1.76, 1.27, 41.48], [3.87, 0.51, 41.48], [6.02, 2.03, 41.48], [2.81, 4.28, 39.75], [0.69, 0.51, 39.75], [2.84, 2.03, 39.75], [1.76, 1.27, 38.02], [3.87, 0.51, 38.02], [3.88, 5.04, 38.02], [2.81, 4.28, 36.29], [0.69, 0.51, 36.29], [2.84, 2.03, 36.29], [1.76, 1.27, 34.56], [3.87, 0.51, 34.56], [3.88, 5.04, 34.56], [2.73, 4.22, 32.84], [0.48, 0.29, 32.87], [2.46, 1.99, 32.7], [1.75, 1.15, 30.91], [4.06, 0.55, 31.17], [4.05, 5.1, 31.09], [3.07, 4.14, 29.46], [0.42, 0.22, 29.47], [2.71, 2.05, 29.37], [2.41, 3.99, 46.57], [4.56, 3.25, 46.86], [6.82, 4.87, 46.9], [5.65, 4.03, 45.37], [3.39, 0.16, 45.14], [5.57, 1.71, 45.05], [4.97, 1.3, 43.1], [5.22, 3.72, 43.32], [7.37, 5.26, 43.13], [5.99, 4.28, 41.48], [1.73, 3.52, 41.48], [3.88, 5.04, 41.48], [4.95, 1.27, 39.75], [4.92, 3.52, 39.75], [7.07, 5.04, 39.75], [5.99, 4.28, 38.02], [1.73, 3.52, 38.02], [6.02, 2.03, 38.02], [4.95, 1.27, 36.29], [4.92, 3.52, 36.29], [7.07, 5.04, 36.29], [5.99, 4.28, 34.56], [1.73, 3.52, 34.56], [6.02, 2.03, 34.56], [5.02, 1.22, 32.86], [4.7, 3.34, 32.76], [6.86, 4.84, 32.85], [5.98, 4.25, 31.03], [1.71, 3.95, 30.9], [6.26, 2.09, 31.17], [5.04, 1.24, 29.52], [4.91, 3.3, 29.49], [6.15, 5.51, 28.88]], "largest_force_eV_per_A": 0.009}, "run_times": ["structure search with the learned potential PET-MAD and D3 (106 atoms): 372 s on 16 vCPUs (AMD EPYC).", "r²SCAN+rVV10 potentials and edges of a bulk crystal in our DFT code, 2 runs (3 to 20 atoms): 6 to 7 s each on 16 vCPUs (AMD EPYC, Intel Xeon).", "HSE06 band edges of a bulk crystal in our DFT code (20 atoms): 10 s on 60 vCPUs (AMD EPYC).", "HSE06 band edges of a bulk crystal in our DFT code (3 atoms): 8 s on 16 vCPUs (Intel Xeon).", "r²SCAN+rVV10 relaxation of a slab in our DFT code, 3 runs (40 to 106 atoms): 22 to 489 s each on 16 vCPUs (AMD EPYC, Intel Xeon).", "r²SCAN+rVV10 single point of a slab in our DFT code, 3 runs (40 to 106 atoms): 19 to 227 s each on 16 vCPUs (AMD EPYC)."]}